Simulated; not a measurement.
{"material": "amorphous Si₆₀Al₂₆Y₈La₆ oxynitride with 6% N", "family": "silicate, aluminate and oxynitride glasses", "design": {"Al": 26, "Mg": 0, "Sr": 0, "La": 6, "Y": 8, "Sc": 0, "Ta": 0, "Ti": 0, "nitrogen": 6}, "nominal_atomic_percent": {"Si": 21.84, "Al": 9.46, "Y": 2.91, "La": 2.18, "O": 59.79, "N": 3.82}, "method": "One small cell of this glass, which a learned potential quenched from the melt. r²SCAN in the DFT code relaxed the atoms without spin, in a cell whose volume the potential had set, and HSE06 was run on the result. A gap lies between a cell's highest filled and lowest empty levels at Γ, so tail and defect states count. The formation energy is from the elements' crystals and O₂ and N₂ molecules, with no correction. The quench is many orders of magnitude faster than any real melt's, and the glass has no hydrogen or pores, so a deposited film may be denser or lighter. This composition may crystallise, unmix or lose nitrogen when it is really melted.", "check_against_measurements": "None of these values has been checked against measurements.", "atoms_in_the_cell": {"Al": 7, "La": 2, "N": 3, "O": 48, "Si": 18, "Y": 2}, "shows_crystalline_order": false, "formation_energy_ev_per_atom": -2.932, "r2scan_gap_ev": 4.083, "hse06_gap_ev": 5.117, "relaxation": {"converged": true, "steps": 6, "energy_change_ev": -0.14, "largest_force_left_ev_per_angstrom": 0.059}, "structure_from_the_learned_potential": {"cubic_cell_side_angstrom": 10.366, "positions_angstrom": {"Al": [[10.254, 0.68, 1.048], [3.064, 6.98, 6.785], [3.525, 9.37, 8.159], [5.593, 1.301, 1.936], [0.716, 5.989, 8.701], [4.947, 3.241, 4.686], [5.615, 5.863, 2.952]], "La": [[5.553, 6.644, 9.544], [1.624, 2.582, 6.002]], "N": [[10.003, 7.342, 9.746], [9.781, 4.764, 8.205], [0.399, 7.276, 2.248]], "O": [[2.698, 8.623, 1.936], [7.332, 6.153, 8.234], [3.312, 3.774, 4.399], [6.614, 5.447, 1.582], [6.132, 9.758, 4.336], [7.995, 8.509, 5.44], [1.423, 5.702, 10.319], [3.31, 6.29, 5.226], [1.462, 8.569, 4.288], [1.254, 5.253, 3.776], [7.51, 8.386, 0.04], [2.436, 8.684, 6.748], [3.829, 9.116, 9.924], [8.3, 0.962, 4.183], [7.76, 8.507, 2.716], [5.203, 4.434, 9.352], [9.346, 10.164, 10.096], [9.447, 6.876, 6.818], [6.884, 0.246, 1.421], [8.241, 3.474, 3.528], [3.89, 5.677, 2.762], [8.903, 5.861, 3.986], [5.355, 8.409, 1.461], [9.314, 1.938, 1.911], [5.874, 2.632, 0.809], [0.372, 9.962, 2.289], [6.167, 7.056, 4.094], [1.93, 5.959, 7.53], [6.151, 4.55, 4.274], [0.174, 2.484, 4.333], [5.971, 1.989, 8.57], [9.779, 5.207, 1.602], [4.155, 0.411, 1.718], [4.812, 10.305, 7.395], [6.787, 1.169, 6.264], [1.259, 2.868, 8.687], [4.288, 7.603, 7.886], [8.886, 2.686, 9.688], [2.018, 0.551, 5.42], [4.592, 2.488, 6.252], [8.025, 4.662, 6.104], [8.503, 9.027, 8.039], [9.63, 2.084, 7.339], [3.613, 2.331, 9.757], [2.369, 0.454, 8.387], [1.318, 1.328, 0.362], [10.325, 9.382, 6.264], [5.772, 1.855, 3.752]], "Si": [[1.483, 9.44, 5.651], [2.162, 1.65, 9.427], [7.018, 8.378, 4.177], [0.269, 6.494, 0.731], [6.781, 0.819, 4.642], [6.9, 9.015, 1.443], [5.355, 1.385, 7.13], [1.244, 8.693, 2.684], [3.933, 9.295, 1.145], [5.099, 2.912, 9.729], [8.961, 8.626, 9.63], [9.095, 8.418, 6.59], [10.278, 5.886, 3.087], [2.912, 5.346, 4.007], [9.239, 2.123, 3.528], [7.825, 4.725, 4.52], [8.555, 5.585, 7.387], [9.981, 3.156, 8.536]], "Y": [[8.15, 0.986, 8.386], [7.995, 3.828, 1.116]]}}, "structure_relaxed_by_dft": {"cubic_cell_side_angstrom": 10.366, "positions_angstrom": {"Al": [[10.295, 0.679, 1.048], [3.045, 6.993, 6.75], [3.495, 9.402, 8.131], [5.57, 1.287, 1.928], [0.754, 5.988, 8.713], [4.947, 3.259, 4.721], [5.6, 5.866, 2.976]], "La": [[5.515, 6.677, 9.488], [1.641, 2.565, 6.022]], "N": [[10.021, 7.348, 9.758], [9.786, 4.771, 8.243], [0.414, 7.26, 2.248]], "O": [[2.689, 8.616, 1.909], [7.345, 6.151, 8.234], [3.31, 3.763, 4.411], [6.647, 5.438, 1.652], [6.101, 9.768, 4.316], [7.953, 8.5, 5.451], [1.444, 5.701, 10.328], [3.303, 6.293, 5.195], [1.47, 8.553, 4.281], [1.253, 5.235, 3.781], [7.51, 8.389, 0.048], [2.405, 8.695, 6.738], [3.784, 9.131, 9.892], [8.284, 0.949, 4.164], [7.717, 8.475, 2.721], [5.271, 4.435, 9.377], [9.359, 10.17, 10.094], [9.446, 6.856, 6.788], [6.869, 0.234, 1.455], [8.211, 3.449, 3.511], [3.889, 5.645, 2.744], [8.921, 5.816, 3.995], [5.333, 8.406, 1.43], [9.344, 1.932, 1.922], [5.903, 2.626, 0.819], [0.375, 9.949, 2.292], [6.08, 7.084, 4.129], [1.929, 5.972, 7.515], [6.156, 4.561, 4.316], [0.128, 2.502, 4.378], [6.015, 1.992, 8.58], [9.8, 5.192, 1.588], [4.134, 0.419, 1.686], [4.807, 10.338, 7.399], [6.779, 1.193, 6.244], [1.281, 2.9, 8.693], [4.276, 7.624, 7.846], [8.945, 2.659, 9.72], [1.977, 0.547, 5.381], [4.594, 2.533, 6.297], [8.044, 4.633, 6.118], [8.512, 9.016, 8.046], [9.641, 2.099, 7.359], [3.644, 2.327, 9.739], [2.364, 0.516, 8.32], [1.359, 1.306, 0.352], [10.299, 9.368, 6.236], [5.752, 1.87, 3.757]], "Si": [[1.464, 9.439, 5.634], [2.177, 1.672, 9.414], [6.971, 8.377, 4.176], [0.283, 6.489, 0.729], [6.764, 0.825, 4.634], [6.875, 9.0, 1.441], [5.371, 1.405, 7.146], [1.257, 8.683, 2.679], [3.909, 9.299, 1.112], [5.132, 2.92, 9.744], [8.966, 8.623, 9.642], [9.075, 8.399, 6.586], [10.288, 5.861, 3.077], [2.909, 5.33, 3.991], [9.24, 2.115, 3.531], [7.836, 4.692, 4.533], [8.567, 5.578, 7.397], [10.015, 3.163, 8.56]], "Y": [[8.205, 0.997, 8.418], [7.993, 3.852, 1.131]]}}, "run_times": ["a learned potential's quench at 7 K/ps in LAMMPS, 4 melts to a run, 4 runs (399 to 401 atoms): 3,789 to 5,169 s each on 4 vCPUs (AMD EPYC).", "a learned potential's quench of 6 small cells in LAMMPS (77 atoms): 306 s on 4 vCPUs (AMD EPYC).", "r²SCAN relaxation, 6 runs (77 to 82 atoms): 21 to 100 s each on 16 vCPUs (AMD EPYC, Intel Xeon).", "r²SCAN single point, 6 runs (77 to 82 atoms): 6 to 12 s each on 16 vCPUs (AMD EPYC).", "HSE06 single point, 6 runs (77 to 82 atoms): 15 to 32 s each on 16 vCPUs (AMD EPYC, Intel Xeon)."]}